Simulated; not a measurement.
{"formula": "Rb2GeW3O12", "space_group": "C2", "property": "orbital make-up of the electronic states", "method": {"name": "r²SCAN, with Löwdin's projections of the states", "program": "our DFT code", "known_error": "In our tests on 61 crystals, our DFT code and VASP agreed within 0.05 eV on a centre and 1 point on a share nine times in ten, but another choice of orbitals often changes a share by 10 to 60% of itself, and typically moves a centre by 0.1 eV, or by 0.3 for an early metal's d and 0.7 for a metal's p."}, "notes": ["Our DFT code projects the states on free atoms' orbitals, made orthogonal by Löwdin's method, and our own script averages over energy, so counts and shares are approximate.", "A shell's centre is the mean energy of the middle 80% of its filled states, over all its element's atoms, and its marks are the means around their 10% and 90% points. Its count includes its share of the bonds, so a formally empty shell has one too.", "What a shell has below the lowest energy that is counted, as in the 2s bands of N, O and F, is left out, so its count can be short.", "Energies are from the valence-band top, and states are counted down to −12 eV, or −17 for Rb 4p and Ge 4s. A shell may have gaps between its marks, so its centre is a mean and needn't be a level. Weight in a distant band can pull a mark far out, and the centre too.", "The shares of the highest filled and the lowest empty state are means over any states that are degenerate with them. Those within 0.3 eV can differ, since a flatter band nearby can outweigh that state.", "The rest of the states lies in shells that aren't named, such as most elements' outer s, or in no orbital, as between the atoms. Most metals' empty p shells aren't projected on, so their neighbours' counts and shares take in part of that weight.", "These states are calculated without spin–orbit coupling, which would split Rb 4p and W 5d.", "The remaining notes are on the crystal's structure and ground state.", "In a wide-gap oxide of Ti, V, Nb, Ta, Mo or W, the gap in r²SCAN is typically 0 to 15% below the measured edge of absorption, by our tests."], "structure": {"cell": {"a": 11.992, "b": 7.367, "c": 7.048, "beta": 122.67}, "sites": [["Rb", "4c", 0.1341, 0, 0.3711], ["Ge", "2a", 0, 0.4458, 0], ["W", "2b", 0, 0.4874, 0.5], ["W", "4c", 0.2495, 0.2326, 0.9799], ["O", "4c", 0.0592, 0.4483, 0.3071], ["O", "4c", 0.1233, 0.6282, 0.0576], ["O", "4c", 0.1245, 0.2655, 0.0576], ["O", "4c", 0.1291, 0.6466, 0.6844], ["O", "4c", 0.1326, 0.2752, 0.6815], ["O", "4c", 0.1807, 0.9572, 0.9433]], "relaxed_in": "r²SCAN", "starting_structure": "a guess, made by putting other elements into another crystal's structure, and relaxing or resizing it with learned potentials"}, "values": {"filled_shells": {"Rb 4p": {"electrons_per_atom": 6.0, "centre_eV": -8.83, "lower_mark_eV": -8.9, "upper_mark_eV": -8.7}, "Ge 4s": {"electrons_per_atom": 0.5, "centre_eV": -7.69, "lower_mark_eV": -8.2, "upper_mark_eV": -5.2}, "Ge 4p": {"electrons_per_atom": 0.9, "centre_eV": -4.74, "lower_mark_eV": -5.9, "upper_mark_eV": -2.2}, "W 5d": {"electrons_per_atom": 3.1, "centre_eV": -4.21, "lower_mark_eV": -6.0, "upper_mark_eV": -2.1}, "O 2p": {"electrons_per_atom": 4.9, "centre_eV": -2.41, "lower_mark_eV": -5.4, "upper_mark_eV": -0.4}}, "shares_within_0.3_eV_of_the_valence_band_top_percent": {"O 2p": 97, "W 5d": 2, "the rest": 2}, "shares_within_0.3_eV_of_the_conduction_band_bottom_percent": {"W 5d": 68, "O 2p": 27, "the rest": 4}, "shares_of_the_highest_filled_state_percent": {"O 2p": 99, "the rest": 1}, "shares_of_the_lowest_empty_state_percent": {"W 5d": 70, "O 2p": 25, "the rest": 5}}, "ground_state": {"method": "r²SCAN", "program": "our DFT code", "energy_above_hull_meV_per_atom": 0, "magnetic_order": "none"}, "notes_on_the_results": {"notes": ["The highest energy at which Rb 4p holds most of the states is −8.71 eV, and the next band begins 0.30 eV above that."]}, "run_times": {"this_property": ["Our DFT code, r²SCAN single point with density of states (18 atoms, 5×5×5 k-mesh, 10×10×10 k-mesh for the density of states): 93 s on 16 vCPUs (AMD EPYC)."]}}